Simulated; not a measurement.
{"property": "nucleation of a metal on a surface: a small cluster, flat against heaped", "metal": "Pt", "atoms": 2, "substrate": "Si(111), with one CH₃ on each top Si atom", "series": ["Pt clusters on Si(111), with one CH₃ on each top Si atom, by the number of atoms", "Clusters of 2 atoms on Si(111), with one CH₃ on each top Si atom, by the metal", "Clusters of 2 Pt atoms, by the substrate"], "slab": "The slab was cut from the bulk crystal, with 3 bilayers and an H-capped back. The lowest bilayer and its H are held. Its cell has 99 atoms. A cluster on top may be only metastable, and bindings can't be compared between metals here.", "method": "Plane-wave PAW DFT, with a dipole correction, a 2×2 k-mesh and 0.03 eV of Gaussian smearing, from which the energies are extrapolated to none. r²SCAN+rVV10 (cutoff 570 eV) chose the structures. PBEsol (510 eV) and rev-vdW-DF2 (510 eV) relaxed those again wherever they give a value, with no wider search. All are on r²SCAN+rVV10's lattice. HSE06+D3(BJ) (510 eV) gives single points on r²SCAN+rVV10's structures. In the DFT code each final energy had a search for lower electronic states with collinear spins, which doesn't try every magnetic order. There is no spin–orbit, zero-point or thermal term, and no vibrations were calculated. The free atom is in each method's lowest state, which needn't be the real atom's.", "search": "The learned potentials PET-MAD-S v1.6.0 and PET-OMat-S v1.0.0 (with D3) and a third one relaxed 366 random, grown and altered starts, some of them as deep as the lone adatom, and any that split or came within 4.3 Å of its periodic image was dropped. r²SCAN+rVV10 at 450 eV on a 1×1 k-mesh shifted off Γ began to relax 22 of their low structures, and went on with 13, of which 4 had the full settings. A potential also chose some of the relaxations' steps, but every structure here ends on DFT's own forces (at most 0.06 eV/Å, or 0.08 in the other relaxed methods).", "definitions": "A cluster is heaped if an atom sits on top of others, or stands over 1.2 Å above one and clearly further from the slab, so an upright one counts. Any other is called flat, and can be tilted, puckered or even three-dimensional. Either may be a saddle. One under which a bond of the slab has parted counts apart, as reacted. Reactions, alloying and defects weren't searched for. But for their difference, the energies are of the lower of flat and heaped, and a positive binding is a gain.", "known_errors": "This method missed our own marks against measurements. In r²SCAN+rVV10, dimers' binding on metals had a median error of 47% (0.09 eV; always guessing the measured median gives 34%), too strong in 6 of 14, with the right sign in 10 of 11 changes over 0.1 eV. Lone atoms' binding, nearly all on metals, had a median error of 26% (0.53 eV; always guessing the measured median gives 15%), too strong in 21 of 26, with the right sign in 48 of 62 changes over 0.1 eV. Whether the flat cluster of six is the lower gave the observed wetting in 50 of 59 pairs, and wrongly said 'wets' in 9 and 'does not wet' in 0, while guessing that metals alone are wetted gets 50. No nitride, silica or passivated face was among these. A search of twice the effort from another seed, on 25 random pairs of this sort, ended over 0.1 eV lower for 8 of 129 structures and as much higher for 1 (by at most 1.2 eV, or 11% of that one's binding against free atoms). It found 6 forms that the first hadn't, and missed 3. With a denser mesh (and a metal one layer thicker) or a wider sheet, the binding per atom of 12 clusters of four against free atoms moved by at most 0.09 eV (2%). Heaped less flat moved by at most 0.11 eV (10% of its mean size), but for one case whose new search missed the lowest heap, by 2.0 eV.", "doubts": ["Some of these results are doubtful; see the notes after them."], "energies_eV": {"binding per atom, against lone adatoms": {"PBEsol": -1.91, "rev-vdW-DF2": -1.65}, "binding of the last atom, against a lone adatom": {"PBEsol": -3.81, "rev-vdW-DF2": -3.3}, "energy per atom over the bulk metal": {"PBEsol": 3.76, "rev-vdW-DF2": 3.53}, "binding per atom, against free atoms": {"PBEsol": 2.65, "rev-vdW-DF2": 2.38}}, "agreement_on_the_sign": {"binding per atom, against lone adatoms": "all 4 methods agree"}, "forms_not_found": {"flat": "Of the flat structures that r²SCAN+rVV10 followed, 4 became heaped and 1 reacted with the surface."}, "reacted_over_the_lowest_intact_in_r²SCAN+rVV10_eV": -4.51, "structures_in_r²SCAN+rVV10": {"surface_cell_ang": [[11.53, 0.0], [-5.77, 9.99]], "heaped": {"shape": "a line", "raised_atoms": 1, "distances_between_neighbours_ang": [2.31], "each_atom's_nearest_in_the_slab_ang": ["H 3.63", "H 2.01, H 2.08, C 2.29"], "heights_over_the_clean_slab's_highest_atom_but_H_ang": [3.92, 2.01], "largest_move_of_a_slab_atom_but_H_ang": 0.11, "bader_charge_e": -0.12, "atoms'_Hirshfeld_moments_muB": [1.2, 0.8], "moment_of_the_cell_muB": 2.0, "highest_filled_and_lowest_empty_level_on_the_mesh_from_the_vacuum_eV": [-4.7, -4.46], "binding_within_the_cluster_lifted_off_and_frozen_eV": 3.7, "binding_of_that_frozen_cluster_to_the_slab_eV": 1.06, "distance_to_its_periodic_image_ang": 10.5, "atoms_from_its_middle_ang": ["Pt -0.16 -0.63 0.96", "Pt 0.16 0.63 -0.96"], "nearest_slab_atoms_ang": ["H 1.08 0.71 -2.74", "H -0.65 1.43 -2.70", "C 0.41 1.57 -3.03", "H -1.19 -0.98 -2.51", "H 0.81 2.52 -2.68", "H 1.28 -1.94 -2.55", "H -2.81 0.69 -2.57", "H 2.72 -0.93 -2.55"]}, "reacted": {"shape": "a line", "distances_between_neighbours_ang": [2.79], "each_atom's_nearest_in_the_slab_ang": ["Si 2.33, Si 2.36, Si 2.46, Si 2.47, Si 2.49, Si 2.49", "C 2.01, Si 2.20"], "heights_over_the_clean_slab's_highest_atom_but_H_ang": [-2.13, 0.13], "slab_bonds_parted": {"C–Si": 1, "Si–Si": 1}, "largest_move_of_a_slab_atom_but_H_ang": 1.92, "atoms'_Hirshfeld_moments_muB": [0.0, 0.0], "moment_of_the_cell_muB": 0.0, "highest_filled_and_lowest_empty_level_on_the_mesh_from_the_vacuum_eV": [-3.78, -3.13], "distance_to_its_periodic_image_ang": 10.3, "atoms_from_its_middle_ang": ["Pt 0.11 0.81 -1.13", "Pt -0.11 -0.81 1.13"], "nearest_slab_atoms_ang": ["C 0.36 -1.75 2.84", "Si 0.55 -1.49 -0.85", "Si -1.99 -0.04 -1.67", "Si -1.89 2.19 -0.81", "Si 2.31 -0.16 -1.70", "Si 2.19 2.14 -0.81", "Si 0.17 3.24 -1.67", "H -0.13 -1.14 3.61", "H -2.66 -1.33 1.44", "H 1.43 -1.77 3.03", "H -0.05 -2.77 2.90", "H 1.83 1.31 1.51", "H -2.41 1.32 1.48", "H -1.81 -3.47 1.30", "H -0.95 2.30 1.50", "H 1.61 -3.54 1.32", "C -1.96 2.24 1.10"]}}, "states_in_HSE06+D3(BJ)": {"heaped": {"moment_of_the_cell_muB": 2.0, "highest_filled_and_lowest_empty_level_on_the_mesh_from_the_vacuum_eV": [-4.87, -3.92]}, "clean slab": {"band_edges_from_the_vacuum_on_a_3x3_mesh_through_Gamma_eV": [-4.23, -2.56]}}, "lone_adatom": {"binding_against_the_free_atom_eV": {"PBEsol": 4.56, "rev-vdW-DF2": 4.03}, "in_r²SCAN+rVV10": {"each_atom's_nearest_in_the_slab_ang": ["C 2.03, Si 2.16"], "heights_over_the_clean_slab's_highest_atom_but_H_ang": [-0.3], "slab_bonds_parted": {"C–Si": 1}, "largest_move_of_a_slab_atom_but_H_ang": 1.62, "atoms'_Hirshfeld_moments_muB": [0.0], "moment_of_the_cell_muB": 0.0, "highest_filled_and_lowest_empty_level_on_the_mesh_from_the_vacuum_eV": [-4.24, -3.23]}}, "free_atom's_unpaired_electrons": {"r²SCAN+rVV10": 2.0, "PBEsol": 2.0, "rev-vdW-DF2": 2.0, "HSE06+D3(BJ)": 2.0}, "bulk_metal_cohesive_energy_eV": {"r²SCAN+rVV10": 6.11, "PBEsol": 6.41, "rev-vdW-DF2": 5.9}, "clean_slab_in_r²SCAN+rVV10": {"band_edges_from_the_vacuum_on_a_3x3_mesh_through_Gamma_eV": [-3.96, -2.72]}, "notes_on_the_results": {"doubts": ["The lone adatom has reacted with the surface and this cluster hasn't, so its bindings against lone adatoms include the cost of undoing that, and don't say how atoms bind when they meet on the intact surface.", "No structure on an intact surface was found with 1 Pt, so the energies use the reacted one, and include its reaction.", "With 2 Pt a reacted structure lies lower in r²SCAN+rVV10, so the intact ones that the energies use are only metastable.", "The program questioned the state or energy of the free atom in PBEsol (fractionally_occupied_shell) and the free atom in rev-vdW-DF2 (fractionally_occupied_shell)."]}, "run_times": ["relaxations with a learned potential, and not DFT, 4 runs (100 to 101 atoms): 1 to 21 s each on one shared H100.", "search for a cluster's structures on the learned potential PET-MAD-S v1.6.0, 2 runs (100 to 101 atoms): 830 to 835 s each on 8 vCPUs (AMD EPYC).", "search for a cluster's structures on the learned potential PET-OMat-S v1.0.0, 2 runs (100 to 101 atoms): 499 to 715 s each on 8 vCPUs (AMD EPYC).", "r²SCAN+rVV10 points of a first look at a cluster (first steps chosen on PET-MAD-S v1.6.0, corrected to them), in the DFT code, 10 runs (100 to 101 atoms): 66 to 232 s each on 8 vCPUs (AMD EPYC, AMD EPYC 9755, Intel Xeon).", "r²SCAN+rVV10 points of a first look at a cluster (first steps chosen on PET-OMat-S v1.0.0, corrected to them), in the DFT code, 8 runs (100 to 101 atoms): 69 to 162 s each on 8 vCPUs (AMD EPYC, Intel Xeon).", "r²SCAN+rVV10 points of a first look at a cluster, in the DFT code, 5 runs (100 to 101 atoms): 88 to 139 s each on 8 vCPUs (AMD EPYC, Intel Xeon).", "r²SCAN+rVV10 points that relax a cluster (first steps chosen on PET-OMat-S v1.0.0, corrected to them), in the DFT code, 3 runs (101 atoms): 26 to 855 s each on 8 vCPUs (AMD EPYC).", "r²SCAN+rVV10 points that relax a cluster (first steps chosen on PET-MAD-S v1.6.0, corrected to them), in the DFT code, 4 runs (101 atoms): 41 to 1,300 s each on 8 vCPUs (AMD EPYC, Intel Xeon).", "r²SCAN+rVV10 points that relax a cluster, in the DFT code, 5 runs (100 to 101 atoms): 63 to 498 s each on 8 vCPUs (AMD EPYC, Intel Xeon).", "r²SCAN+rVV10 points that relax a cluster, with the search for lower states (first steps chosen on PET-OMat-S v1.0.0, corrected to them), in the DFT code, 2 runs (101 atoms): 751 to 943 s each on 16 vCPUs (AMD EPYC 9755, Intel Xeon).", "r²SCAN+rVV10 points that relax a cluster, with the search for lower states, in the DFT code, 2 runs (100 to 101 atoms): 136 to 376 s each on 16 vCPUs (AMD EPYC).", "r²SCAN+rVV10 points that relax a cluster, with the search for lower states (first steps chosen on PET-MAD-S v1.6.0, corrected to them), in the DFT code (101 atoms): 379 s on 16 vCPUs (AMD EPYC 9755).", "search for a cluster's structures at the lone adatom's depth, on the learned potential PET-MAD-S v1.6.0, 3 runs (101 atoms): 217 to 362 s each on 16 vCPUs (AMD EPYC, Intel Xeon).", "search for a cluster's structures at the lone adatom's depth, on the learned potential PET-OMat-S v1.0.0, 3 runs (101 atoms): 159 to 284 s each on 16 vCPUs (AMD EPYC, Intel Xeon).", "r²SCAN+rVV10 points of a first look at a cluster (first steps chosen on PET-MAD-S v1.6.0, corrected to them), in the DFT code, 2 runs (101 atoms): 19 to 29 s each on one H100.", "r²SCAN+rVV10 points of a first look at a cluster (first steps chosen on PET-OMat-S v1.0.0, corrected to them), in the DFT code (101 atoms): 19 s on one H100.", "r²SCAN+rVV10 points that relax a cluster (first steps chosen on PET-OMat-S v1.0.0, corrected to them), in the DFT code (101 atoms): 23 s on one H100.", "r²SCAN+rVV10 points that relax a cluster (first steps chosen on PET-MAD-S v1.6.0, corrected to them), in the DFT code (101 atoms): 29 s on one H100.", "PBEsol points that relax a cluster, with the search for lower states, in the DFT code, 2 runs (100 to 101 atoms): 155 to 159 s each on 16 vCPUs (AMD EPYC, Intel Xeon 6975P-C).", "rev-vdW-DF2 points that relax a cluster, with the search for lower states, in the DFT code, 2 runs (100 to 101 atoms): 103 to 159 s each on 16 vCPUs (AMD EPYC).", "HSE06+D3(BJ) single point of a cluster on its slab, with the search for lower states, in the DFT code, 2 runs (100 to 101 atoms): 525 to 2,002 s each on 32 vCPUs (Intel Xeon).", "r²SCAN+rVV10 single points of a cluster lifted off its slab, with the search for lower states, in the DFT code (2 atoms): 118 s on 8 vCPUs (AMD EPYC 9755).", "r²SCAN+rVV10 relaxation of a clean slab (99 atoms): 93 s on 16 vCPUs (AMD EPYC).", "test of whether clusters break a slab's bonds, on the learned potential PET-MAD-S v1.6.0 (103 atoms): 270 s on 4 vCPUs (AMD EPYC).", "test of whether clusters break a slab's bonds, on the learned potential PET-OMat-S v1.0.0 (103 atoms): 292 s on 4 vCPUs (AMD EPYC).", "drawing of a cluster's random starts, 14 runs (100 to 105 atoms): 1 to 3 s each on 4 vCPUs (AMD EPYC).", "PBEsol relaxation of a clean slab, 2 runs (99 atoms): 16 to 75 s each on 16 vCPUs (AMD EPYC).", "rev-vdW-DF2 relaxation of a clean slab, 2 runs (99 atoms): 27 to 80 s each on 16 vCPUs (AMD EPYC).", "r²SCAN+rVV10 single point of a clean slab, with the search for lower states, in the DFT code (99 atoms): 168 s on 16 vCPUs (Intel Xeon).", "r²SCAN+rVV10 states of a free atom in the DFT code (1 atoms): 323 s on 8 vCPUs (AMD EPYC).", "r²SCAN+rVV10 relaxation of a bulk metal in the DFT code (1 atoms): 10 s on 8 vCPUs (AMD EPYC).", "r²SCAN+rVV10 single point of a clean slab, for its band edges, in the DFT code (99 atoms): 9 s on one H200.", "PBEsol single point of a clean slab, with the search for lower states, in the DFT code (99 atoms): 69 s on 16 vCPUs (AMD EPYC).", "PBEsol states of a free atom in the DFT code (1 atoms): 22 s on 8 vCPUs (AMD EPYC).", "PBEsol relaxation of a bulk metal in the DFT code (1 atoms): 7 s on 8 vCPUs (AMD EPYC).", "rev-vdW-DF2 single point of a clean slab, with the search for lower states, in the DFT code (99 atoms): 63 s on 16 vCPUs (AMD EPYC).", "rev-vdW-DF2 states of a free atom in the DFT code (1 atoms): 52 s on 8 vCPUs (AMD EPYC).", "rev-vdW-DF2 relaxation of a bulk metal in the DFT code (1 atoms): 14 s on 8 vCPUs (AMD EPYC).", "HSE06+D3(BJ) single point of a clean slab, with the search for lower states, in the DFT code (99 atoms): 29 s on one H100.", "HSE06+D3(BJ) states of a free atom in the DFT code (1 atoms): 70 s on 8 vCPUs (AMD EPYC).", "HSE06+D3(BJ) single point of a clean slab, for its band edges, in the DFT code (99 atoms): 12 s on one H200."]}